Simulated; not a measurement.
{"material": "P-6m2 TaN(10-11) on Pnma MoO₃(100)", "family": "metals on semiconductors and insulators", "design": {"substrate": "MoO3", "film": "TaN P-6m2", "fit": 1}, "method": "One abrupt interface between two stoichiometric slabs in vacuum, at 0 K, with the film strained to the substrate. Indices are on the axes of each space group's standard setting. Each crystal was relaxed beforehand in r²SCAN+rVV10 in VASP. The learned potential PET-MAD ranked its faces and endings, and with D3 chose the arrangement, and but for magnetic metals and some other magnets set the film's thinning and inner displacements and each slab's far face, which DFT holds as they are. r²SCAN+rVV10 in our DFT code (PAW, 480 eV, dipole correction) relaxed up to 6 Å on each side of the interface, and the same atoms of each slab alone, for up to three pairs of endings. The values are those of the pair with the highest work of separation less the cost of its two cuts, which is the potential's less what the bare slabs gain in DFT. Band edges are those of the unstrained bulk crystals in HSE06, plus any spin–orbit shift from r²SCAN in VASP, lined up by the atoms' potentials in each slab's middle, and followed to the interface along any field there.", "check_against_measurements": {"summary": "The barriers were compared with published measurements on 249 pairs, whatever face was measured and with a pair's two barriers related by its measured gap, and were 0.45 eV off for electrons and 0.53 for holes (root mean square), with the largest misses on wide gaps. Their differences between two substrates under one metal beat predicting none, though for electrons only narrowly without the gaps of over 5 eV, but those between two metals on one substrate didn't: they were 0.44 eV off against 0.38, though 70% of those measured at 0.2 eV or more had the right sign. The works were compared with those of 62 pairs, mostly from liquid drops on ceramics or glass and then raised by 28% (the median by which the solid metals' calculated surface energies exceed their liquids' measured surface tensions), and were 0.76 J/m² too high on average, most of all on nitrides, SiC and diamond, and their differences were worse than predicting none (1.04 against 0.54 J/m²). The dipole is unchecked. Where two metals' barriers were calculated to differ by 0.65 eV or more, the measured difference was typically a third of that, so a ranking of metals is the calculation's, and may not hold in real contacts. The 25 electron barriers that were calculated at 0.6 eV or less, with 1.5 eV or more for holes, were 0.5 eV too low on average. About a fifth of the library was added after this comparison: most of its magnets, ordered alloys and semimetals, every crystal of over 24 atoms, and those with Pr, Nd or a noble gas. Eleven electron barriers with those metals, seven of them Cr's, were then 0.77 eV off, or 0.43 without Cr on BN, which was 2.2 eV too low. Three more were stopped unfinished.", "properties": {"electron barrier": {"bar": "missed, with an error in a change of substrate of 0.63 eV, against a bar of 0.40 and 1.31 for predicting no change", "least_change_taken_as_resolved": "0.65 eV"}, "hole barrier": {"bar": "missed, with an error in a change of substrate of 0.80 eV, against a bar of 0.40 and 1.71 for predicting no change", "least_change_taken_as_resolved": "0.8 eV"}}, "failed": {"a barrier's change between two metals on one substrate": "an error of 0.44 eV, against a bar of 0.40 and 0.38 for predicting no change", "work of separation": "an error in a change of 1.04 J/m², against a bar of 0.45 and 0.54 for predicting no change"}}, "known_limit": "Against measurements of liquid metals on crystals with a gap, this method's works of separation did worse than predicting no change. They are those of ideal, clean faces, and can be many times the measured ones, above all on diamond, SiC and nitrides.", "warnings": ["Nothing tests how far the two crystals would react in time, or whether this interface could be grown. Other faces, endings or oxygen contents can give very different values."], "caution": "Some of these results are doubtful; see the notes after them.", "substrate": {"formula": "MoO3", "space_group": "Pnma", "lattice_lengths_A": [13.616, 3.687, 3.901], "face": "(100)", "cells_in_the_ending": 1, "outer_planes_before_relaxing": "O, MoO at 1.8 Å, O at 2.2 Å", "on_the_relaxed_bare_face": "each element's outermost atom lies at a depth of 0.0 Å for O and 1.7 Å for Mo", "hse06_gap_eV": 3.2, "r2scan_rvv10_gap_without_spin_orbit_coupling_eV": 2.25, "spin_orbit_coupling_included": true, "bare_ionisation_energy_eV": 9.57, "bare_electron_affinity_eV": 6.37}, "film": {"formula": "TaN", "space_group": "P-6m2", "lattice_lengths_A": [2.931, 2.931, 2.881], "face": "(10-11)", "cells_in_the_ending": 1, "outer_planes_before_relaxing": "Ta, N at 0.3 Å, Ta at 1.9 Å, N at 2.2 Å", "on_the_relaxed_bare_face": "each element's outermost atom lies at a depth of 0.0 Å for Ta and 0.3 Å for N", "note": "The lattice lengths are the unstrained crystal's, and the bare levels the strained film's.", "bare_work_function_eV": 4.2}, "fit": "5 cells of TaN(10-11) on 4 of MoO₃(100), with [10-1-2] along [001], in 57.5 Å² and 166 atoms; the film is strained by +1.6% and +0.7% in the plane and −0.4% along its normal", "values": {"electron_barrier_eV": 0.19, "hole_barrier_eV": 3.01, "work_of_separation_J_per_m2": 3.82, "shortest_distance_across_A": 1.82, "interface_dipole_eV": -2.36}, "standard_errors": {"electron_barrier_eV": 0.2, "hole_barrier_eV": 0.2, "interface_dipole_eV": 0.2}, "definitions": {"electron_barrier_eV": "The substrate's conduction edge less the Fermi level.", "hole_barrier_eV": "The Fermi level less the substrate's valence edge.", "work_of_separation_J_per_m2": "The energy to part the interface into two relaxed slabs, with the film still strained.", "shortest_distance_across_A": "The shortest distance between an atom of the substrate and one of the film.", "interface_dipole_eV": "How far joining raises the film's levels against the substrate's, from where a common vacuum level puts them.", "standard_errors": "Rough allowances for tied endings, a field in a slab, charge in r²SCAN's bands or a semimetal's gap on the k-mesh. They aren't statistical, and leave out the method's own error."}, "search": ["the learned potential PET-MAD, with D3's dispersion, relaxed 32 placings, and has a work of separation of 3.50 J/m² for this one", "MoO₃ ends, before relaxing and in one cell of its face, in O, MoO at 1.8 Å, O at 2.2 Å", "TaN ends, before relaxing and in one cell of its face, in Ta, N at 0.3 Å, Ta at 1.9 Å, N at 2.2 Å"], "other_endings": [], "bonding": "shortest distance across 1.82 Å (Ta–O, the film's atom first); contacts within 1.17 times their covalent radii and 0.7 Å of both atoms' shortest: Ta–O 10.4 per nm² at 1.82–2.11 Å", "structure": {"cell_A": [[0.0, 7.803, 0.0], [-7.374, -3.901, 0.0], [0.0, 0.0, 48.0]], "symbols": "O Mo O O O O Mo O O Mo O O O O Mo O O Mo O O O O Mo O O Mo O O O O Mo O O Mo O O O O Mo O O Mo O O O O Mo O O Mo O O O O Mo O O Mo O O O O Mo O O Mo O O O O Mo O O Mo O O O O Mo O O Mo O O O O Mo O O Mo O O O O Mo O N Ta N Ta N Ta N Ta N Ta N Ta N Ta N Ta N Ta N Ta N Ta N Ta N Ta N Ta N Ta N Ta N Ta N Ta N Ta N Ta N Ta N Ta N Ta N Ta N Ta N Ta N Ta N Ta N Ta N Ta N Ta N Ta N Ta N Ta N Ta", "substrate_atoms": 96, "positions_from_the_learned_potential_A": [[-2.77, 0.11, 7.38], [-2.77, 0.28, 9.03], [-2.77, 2.02, 9.25], [-0.93, -0.02, 9.57], [-2.77, 3.9, 11.41], [-0.93, 1.88, 11.71], [-0.92, 3.61, 11.94], [-0.92, 3.77, 13.6], [-2.77, 1.82, 14.2], [-2.77, 1.65, 15.86], [-2.77, 3.82, 16.09], [-0.92, 1.95, 16.4], [-2.77, 1.95, 18.22], [-0.92, 0.08, 18.52], [-0.92, 2.25, 18.75], [-0.92, 2.08, 20.41], [-2.77, 0.13, 21.01], [-2.76, 0.27, 22.67], [-2.76, 2.04, 22.91], [-0.87, 0.04, 23.29], [-2.76, 3.89, 25.36], [-0.91, 1.9, 25.49], [-0.92, 3.65, 25.53], [-1.2, 3.89, 27.57], [-2.77, 4.01, 7.38], [-2.77, 4.18, 9.03], [-2.77, 5.92, 9.25], [-0.93, 3.89, 9.57], [-2.77, 0.0, 11.41], [-0.93, 5.78, 11.71], [-0.92, -0.29, 11.94], [-0.92, -0.13, 13.6], [-2.77, 5.72, 14.2], [-2.77, 5.55, 15.86], [-2.77, -0.08, 16.09], [-0.92, 5.85, 16.4], [-2.77, 5.85, 18.22], [-0.92, 3.98, 18.52], [-0.92, 6.15, 18.75], [-0.92, 5.99, 20.41], [-2.77, 4.04, 21.01], [-2.76, 4.15, 22.66], [-2.76, 5.92, 22.91], [-0.91, 3.9, 23.42], [-2.76, 0.06, 24.96], [-0.92, 5.77, 25.39], [-0.93, -0.28, 25.37], [-1.22, -0.15, 27.24], [-6.45, 4.01, 7.38], [-6.45, 4.18, 9.03], [-6.46, -1.89, 9.25], [-4.61, 3.89, 9.57], [-6.46, 0.0, 11.41], [-4.61, -2.02, 11.71], [-4.61, -0.29, 11.94], [-4.61, -0.13, 13.6], [-6.45, -2.08, 14.2], [-6.45, -2.25, 15.86], [-6.45, -0.08, 16.09], [-4.61, -1.95, 16.4], [-6.45, -1.95, 18.22], [-4.61, 3.98, 18.52], [-4.61, -1.65, 18.75], [-4.61, -1.82, 20.41], [-6.45, 4.04, 21.01], [-6.43, 4.16, 22.66], [-6.43, -1.87, 22.93], [-4.6, 3.9, 23.42], [-6.42, -0.02, 25.5], [-4.6, -2.03, 25.4], [-4.59, -0.28, 25.37], [-4.3, -0.15, 27.24], [-6.45, 0.11, 7.38], [-6.45, 0.28, 9.03], [-6.46, 2.02, 9.25], [-4.61, -0.02, 9.57], [-6.46, 3.9, 11.41], [-4.61, 1.88, 11.71], [-4.61, 3.61, 11.94], [-4.61, 3.77, 13.6], [-6.45, 1.82, 14.2], [-6.45, 1.65, 15.86], [-6.45, 3.82, 16.09], [-4.61, 1.95, 16.4], [-6.45, 1.95, 18.22], [-4.61, 0.08, 18.52], [-4.61, 2.25, 18.75], [-4.61, 2.08, 20.41], [-6.45, 0.13, 21.01], [-6.47, 0.26, 22.66], [-6.46, 2.03, 22.93], [-4.65, 0.04, 23.29], [-6.47, 3.88, 25.51], [-4.61, 1.9, 25.49], [-4.59, 3.65, 25.53], [-4.32, 3.89, 27.56], [-2.76, 0.7, 40.62], [-4.23, 2.19, 40.37], [-2.76, 2.79, 38.81], [-2.76, 0.56, 38.51], [-4.24, 1.08, 36.9], [-2.76, 2.73, 36.62], [-4.24, 3.26, 35.04], [-4.24, 1.02, 34.73], [-2.76, 1.54, 33.17], [-4.24, 3.2, 32.83], [-4.24, -0.21, 31.32], [-2.76, 1.48, 30.95], [-4.22, 1.96, 29.47], [-5.65, 3.67, 29.06], [-1.29, 4.6, 40.62], [-2.76, 6.09, 40.37], [-1.29, 6.69, 38.81], [-1.28, 4.46, 38.51], [-2.76, 4.99, 36.9], [-1.29, 6.64, 36.62], [-2.76, -0.65, 35.04], [-2.76, 4.92, 34.73], [-1.28, 5.42, 33.16], [-2.76, -0.7, 32.85], [-2.76, 3.71, 31.25], [-1.29, 5.37, 30.91], [-2.76, 5.87, 29.41], [-4.24, -0.22, 29.06], [-7.19, -3.2, 40.62], [-1.28, 2.19, 40.37], [-7.18, -1.11, 38.81], [-7.18, -3.35, 38.51], [-1.29, 1.08, 36.9], [-7.18, -1.17, 36.62], [-1.29, 3.26, 35.04], [-1.29, 1.02, 34.73], [-7.18, -2.37, 33.17], [-1.28, 3.2, 32.83], [-1.28, -0.21, 31.32], [-7.18, -2.42, 30.93], [-1.3, 1.96, 29.47], [-2.76, 3.63, 28.99], [-5.71, 0.7, 40.62], [-7.18, 2.19, 40.37], [-5.71, 2.79, 38.81], [-5.71, 0.56, 38.51], [-7.19, 1.08, 36.9], [-5.71, 2.73, 36.62], [-7.19, 3.26, 35.04], [-7.19, 1.02, 34.73], [-5.71, 1.53, 33.17], [-7.19, 3.2, 32.84], [-7.18, -0.19, 31.26], [-5.72, 1.48, 30.93], [-7.17, 1.99, 29.41], [-1.28, -0.22, 29.06], [-4.24, 4.6, 40.62], [-5.71, -1.71, 40.37], [-4.24, -1.11, 38.81], [-4.23, 4.46, 38.51], [-5.71, -2.82, 36.9], [-4.23, -1.17, 36.62], [-5.71, -0.65, 35.04], [-5.71, -2.88, 34.73], [-4.24, 5.42, 33.16], [-5.71, -0.7, 32.84], [-5.71, 3.71, 31.26], [-4.23, 5.37, 30.91], [-5.72, -1.91, 29.41], [-7.24, -0.23, 29.06]], "relaxed_positions_A": [[-2.77, 0.11, 7.38], [-2.77, 0.28, 9.03], [-2.77, 2.02, 9.25], [-0.93, -0.02, 9.57], [-2.77, 3.9, 11.41], [-0.93, 1.88, 11.71], [-0.92, 3.61, 11.94], [-0.92, 3.77, 13.6], [-2.77, 1.82, 14.2], [-2.77, 1.65, 15.86], [-2.77, 3.82, 16.09], [-0.92, 1.95, 16.4], [-2.77, 1.95, 18.22], [-0.92, 0.08, 18.52], [-0.92, 2.25, 18.75], [-0.92, 2.08, 20.41], [-2.77, 0.13, 21.01], [-2.77, 0.22, 22.67], [-2.77, 2.07, 22.9], [-0.89, 0.09, 23.31], [-2.77, 4.04, 25.24], [-0.92, 1.96, 25.51], [-0.93, 3.67, 25.51], [-1.24, 3.9, 27.56], [-2.77, 4.01, 7.38], [-2.77, 4.18, 9.03], [-2.77, 5.92, 9.25], [-0.93, 3.89, 9.57], [-2.77, 0.0, 11.41], [-0.93, 5.78, 11.71], [-0.92, -0.29, 11.94], [-0.92, -0.13, 13.6], [-2.77, 5.72, 14.2], [-2.77, 5.55, 15.86], [-2.77, -0.08, 16.09], [-0.92, 5.85, 16.4], [-2.77, 5.85, 18.22], [-0.92, 3.98, 18.52], [-0.92, 6.15, 18.75], [-0.92, 5.99, 20.41], [-2.77, 4.04, 21.01], [-2.77, 4.1, 22.68], [-2.77, 5.94, 22.9], [-0.92, 3.95, 23.43], [-2.77, 0.12, 25.0], [-0.9, 5.82, 25.41], [-0.92, -0.26, 25.33], [-1.11, -0.05, 27.23], [-6.45, 4.01, 7.38], [-6.45, 4.18, 9.03], [-6.46, -1.89, 9.25], [-4.61, 3.89, 9.57], [-6.46, 0.0, 11.41], [-4.61, -2.02, 11.71], [-4.61, -0.29, 11.94], [-4.61, -0.13, 13.6], [-6.45, -2.08, 14.2], [-6.45, -2.25, 15.86], [-6.45, -0.08, 16.09], [-4.61, -1.95, 16.4], [-6.45, -1.95, 18.22], [-4.61, 3.98, 18.52], [-4.61, -1.65, 18.75], [-4.61, -1.82, 20.41], [-6.45, 4.04, 21.01], [-6.43, 4.07, 22.66], [-6.45, -1.87, 22.92], [-4.61, 3.95, 23.42], [-6.45, 0.05, 25.45], [-4.65, -1.98, 25.41], [-4.62, -0.27, 25.33], [-4.42, -0.05, 27.23], [-6.45, 0.11, 7.38], [-6.45, 0.28, 9.03], [-6.46, 2.02, 9.25], [-4.61, -0.02, 9.57], [-6.46, 3.9, 11.41], [-4.61, 1.88, 11.71], [-4.61, 3.61, 11.94], [-4.61, 3.77, 13.6], [-6.45, 1.82, 14.2], [-6.45, 1.65, 15.86], [-6.45, 3.82, 16.09], [-4.61, 1.95, 16.4], [-6.45, 1.95, 18.22], [-4.61, 0.08, 18.52], [-4.61, 2.25, 18.75], [-4.61, 2.08, 20.41], [-6.45, 0.13, 21.01], [-6.48, 0.17, 22.66], [-6.48, 2.04, 22.92], [-4.64, 0.09, 23.31], [-6.46, 3.96, 25.45], [-4.63, 1.96, 25.51], [-4.6, 3.67, 25.51], [-4.29, 3.9, 27.56], [-2.76, 0.68, 40.61], [-4.23, 2.17, 40.36], [-2.76, 2.77, 38.8], [-2.76, 0.53, 38.5], [-4.24, 1.06, 36.89], [-2.76, 2.71, 36.61], [-4.24, 3.23, 35.03], [-4.24, 1.0, 34.72], [-2.76, 1.53, 33.14], [-4.24, 3.19, 32.82], [-4.24, -0.2, 31.28], [-2.76, 1.48, 30.93], [-4.23, 1.98, 29.45], [-5.65, 3.67, 29.03], [-1.29, 4.58, 40.61], [-2.76, 6.07, 40.36], [-1.29, 6.67, 38.8], [-1.28, 4.44, 38.5], [-2.76, 4.96, 36.89], [-1.29, 6.61, 36.61], [-2.76, -0.67, 35.03], [-2.76, 4.9, 34.72], [-1.29, 5.42, 33.14], [-2.76, -0.71, 32.83], [-2.76, 3.71, 31.21], [-1.29, 5.38, 30.92], [-2.77, 5.87, 29.39], [-4.26, -0.22, 29.04], [-7.19, -3.22, 40.61], [-1.28, 2.17, 40.36], [-7.18, -1.13, 38.8], [-7.18, -3.37, 38.5], [-1.29, 1.06, 36.89], [-7.18, -1.19, 36.61], [-1.29, 3.23, 35.03], [-1.29, 1.0, 34.72], [-7.19, -2.38, 33.14], [-1.29, 3.19, 32.82], [-1.29, -0.2, 31.28], [-7.18, -2.42, 30.92], [-1.3, 1.98, 29.45], [-2.76, 3.65, 28.99], [-5.71, 0.68, 40.61], [-7.18, 2.17, 40.36], [-5.71, 2.77, 38.8], [-5.71, 0.53, 38.5], [-7.19, 1.06, 36.89], [-5.71, 2.71, 36.61], [-7.19, 3.23, 35.03], [-7.19, 1.0, 34.72], [-5.71, 1.52, 33.14], [-7.19, 3.19, 32.83], [-7.2, -0.19, 31.21], [-5.72, 1.48, 30.92], [-7.19, 1.98, 29.39], [-1.26, -0.22, 29.04], [-4.24, 4.58, 40.61], [-5.71, -1.74, 40.36], [-4.24, -1.13, 38.8], [-4.23, 4.44, 38.5], [-5.71, -2.84, 36.89], [-4.24, -1.19, 36.61], [-5.71, -0.67, 35.03], [-5.71, -2.9, 34.72], [-4.24, 5.42, 33.14], [-5.71, -0.71, 32.83], [-5.71, 3.71, 31.21], [-4.23, 5.38, 30.92], [-5.72, -1.92, 29.39], [-7.25, -0.23, 29.03]], "largest_force_eV_per_A": 0.156}, "notes_on_the_results": {"warnings": ["The Fermi level has reached r²SCAN's own conduction band, whose carriers hold it back, so the barriers are less sure. The edges are read just behind the relaxed atoms."]}, "run_times": ["structure search with the learned potential PET-MAD and D3 (166 atoms): 315 s on 16 vCPUs (AMD EPYC).", "r²SCAN+rVV10 potentials and edges of a bulk crystal in our DFT code (16 atoms): 6 s on 16 vCPUs (AMD EPYC).", "HSE06 band edges of a bulk crystal in our DFT code (16 atoms): 13 s on 16 vCPUs (Intel Xeon).", "r²SCAN+rVV10 relaxation of a slab in our DFT code, 3 runs (70 to 166 atoms): 92 to 1,009 s each on 16 vCPUs (Intel Xeon).", "r²SCAN+rVV10 single point of a slab in our DFT code (166 atoms): 271 s on 60 vCPUs (AMD EPYC).", "r²SCAN+rVV10 single point of a slab in our DFT code, 2 runs (70 to 96 atoms): 92 to 173 s each on 16 vCPUs (Intel Xeon)."]}